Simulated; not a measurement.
{"material": "P-4m2 InGaSb₂(001) [zincblende (100)] on Pm-3m RbCaF₃(100)", "family": "junctions of semiconductors and insulators", "design": {"substrate": "RbCaF3", "film": "InGaSb2", "fit": 1}, "method": "One abrupt interface between two stoichiometric slabs in vacuum, at 0 K, with the film strained to the substrate. Indices are on the axes of each space group's standard setting. Each crystal was relaxed beforehand in r²SCAN+rVV10 in VASP. The learned potential PET-MAD ranked its faces and endings, and with D3 chose the arrangement, and but for magnetic metals and some other magnets set the film's thinning and inner displacements and each slab's far face, which DFT holds as they are. r²SCAN+rVV10 in our DFT code (PAW, 480 eV, dipole correction) relaxed up to 6 Å on each side of the interface, and the same atoms of each slab alone, for up to three pairs of endings. The values are those of the pair with the highest work of separation less the cost of its two cuts, which is the potential's less what the bare slabs gain in DFT. Band edges are those of the unstrained bulk crystals in HSE06, plus any spin–orbit shift from r²SCAN in VASP, lined up by the atoms' potentials in each slab's middle, and followed to the interface along any field there.", "check_against_measurements": {"summary": "The valence offsets were compared with published measurements on 103 pairs, whatever face was measured, and the conduction offsets on 40, many of them derived from measured gaps. They were 0.91 and 0.93 eV off (root mean square). Half of the valence offsets were within 0.38 eV, but 19 missed by over 1 eV, and the worst by 3.9 eV. Sorted afterwards, those with a face that is said to be made neutral by a partly filled plane, or with a warning of a field, did no better than predicting no change, and those with a gap of over 6 eV were about 1.2 eV off. The work and the dipole are unchecked. About a fifth of the library was added after this comparison: most of its magnets, ordered alloys and semimetals, every crystal of over 24 atoms, and those with Pr, Nd or a noble gas.", "properties": {"valence offset": {"bar": "missed, with a mean error in a change of 0.92 eV, against a bar of 0.35 and 1.76 for predicting no change", "least_change_taken_as_resolved": "0.95 eV"}, "conduction offset": {"bar": "missed, with a mean error in a change of 0.70 eV, against a bar of 0.35 and 1.42 for predicting no change", "least_change_taken_as_resolved": "0.95 eV"}}}, "warnings": ["Under this face, InGaSb₂'s ordered cell has planes with unlike shares of In and Ga, where a random alloy's are alike. So its bare levels and the values belong to this ordering and ending, and needn't be the alloy's.", "InGaSb₂ is a small ordered cell, which stands for a crystal whose mixed atoms are usually disordered. Its gap and band edges may differ from a random one's by a few tenths of an eV.", "Nothing tests how far the two crystals would react in time, or whether this interface could be grown. Other faces, endings or oxygen contents can give very different values."], "caution": "Some of these results are doubtful; see the notes after them.", "substrate": {"formula": "RbCaF3", "space_group": "Pm-3m", "lattice_lengths_A": [4.438, 4.438, 4.438], "face": "(100)", "cells_in_the_ending": 1, "outer_planes_before_relaxing": "CaF₂, RbF at 2.2 Å", "on_the_relaxed_bare_face": "each element's outermost atom lies at a depth of 0.0 Å for F, 0.0 Å for Ca and 2.1 Å for Rb", "hse06_gap_eV": 8.72, "r2scan_rvv10_gap_without_spin_orbit_coupling_eV": 7.38, "spin_orbit_coupling_included": true, "bare_ionisation_energy_eV": 8.13, "bare_electron_affinity_eV": -0.58}, "film": {"formula": "InGaSb2", "space_group": "P-4m2", "lattice_lengths_A": [4.445, 4.445, 6.388], "face": "(001)", "cells_in_the_ending": 2, "outer_planes_before_relaxing": "Ga, Sb₂ at 1.5 Å", "on_the_relaxed_bare_face": "each element's outermost atom lies at a depth of 0.0 Å for Sb, 0.0 Å for Ga and 1.8 Å for In", "note": "The lattice lengths are the unstrained crystal's, and the bare levels the strained film's.", "hse06_gap_eV": 0.11, "r2scan_rvv10_gap_without_spin_orbit_coupling_eV": 0.06, "spin_orbit_coupling_included": true, "bare_ionisation_energy_eV": 4.36, "bare_electron_affinity_eV": 4.24}, "fit": "2 cells of InGaSb₂(001) on 2 of RbCaF₃(100), with [110] along [011], in 39.4 Å² and 82 atoms; the film is strained by −0.2% and −0.2% in the plane and +0.1% along its normal", "values": {"valence_offset_eV": 5.68, "conduction_offset_eV": -2.92, "work_of_separation_J_per_m2": 0.5, "shortest_distance_across_A": 1.99, "interface_dipole_eV": 1.9, "alignment": "straddling (type I), with the lower conduction edge in InGaSb₂ and the higher valence edge in InGaSb₂"}, "standard_errors": {"work_of_separation_J_per_m2": 0.01, "valence_offset_eV": 0.13, "conduction_offset_eV": 0.13, "interface_dipole_eV": 0.25, "shortest_distance_across_A": 0.12}, "definitions": {"valence_offset_eV": "The film's valence edge less the substrate's.", "conduction_offset_eV": "The film's conduction edge less the substrate's.", "work_of_separation_J_per_m2": "The energy to part the interface into two relaxed slabs, with the film still strained.", "shortest_distance_across_A": "The shortest distance between an atom of the substrate and one of the film.", "interface_dipole_eV": "How far joining raises the film's levels against the substrate's, from where a common vacuum level puts them.", "standard_errors": "Rough allowances for tied endings, a field in a slab, charge in r²SCAN's bands or a semimetal's gap on the k-mesh. They aren't statistical, and leave out the method's own error."}, "search": ["the learned potential PET-MAD, with D3's dispersion, relaxed 32 placings of 4 pairs of endings, and has a work of separation of 0.60 J/m² for this one", "RbCaF₃ ends, before relaxing and in one cell of its face, in CaF₂, RbF at 2.2 Å", "InGaSb₂(001) is made neutral by a partly filled outer plane, and ends, before relaxing and in 2 cells of its face, in Ga, Sb₂ at 1.5 Å", "InGaSb₂'s indices are on its ordered cell's axes, and its (001) is the (100) face of its parent zincblende"], "other_endings": ["in the same DFT with InGaSb₂ ending in In, Sb₂ at 1.7 Å, which ranks 0.02 J/m² behind: valence offset +5.43 eV, conduction offset −3.18 eV, dipole +1.40 eV and work of separation 0.52 J/m², with a bare ionisation energy of 4.11 eV for InGaSb₂ and In–F nearest across (its joined cell's furthest atom, of In, moved 1.04 Å; less sure, for a rearranged bare slab)", "in the same DFT with RbCaF₃ ending in RbF, CaF₂ at 2.2 Å, which ranks 0.09 J/m² behind: valence offset +6.10 eV, conduction offset −2.50 eV, dipole +2.09 eV and work of separation 0.40 J/m², with a bare ionisation energy of 8.37 eV for RbCaF₃ and Ga–F nearest across (its joined cell's furthest atom, of Ga, moved 0.87 Å; less sure, for a rearranged bare slab)", "another pair of endings ties with the first, in this ranking or in the potential's alone, so its values could have come first"], "bonding": "shortest distance across 1.99 Å (Ga–F, the film's atom first); contacts within 1.17 times their covalent radii and 0.7 Å of both atoms' shortest: Ga–F 2.5 per nm² at 1.99 Å, Sb–Ca 5.1 per nm² at 3.29 Å", "structure": {"cell_A": [[4.438, 4.438, 0.0], [-4.438, 4.438, 0.0], [0.0, 0.0, 60.48]], "symbols": "Rb F Ca F F Rb F Ca F F Rb F Ca F F Rb F Ca F F Rb F Ca F F Rb F Ca F F Rb F Ca F F Rb F Ca F F Rb F Ca F F Rb F Ca F F Ga Sb Sb In In Sb Sb Ga Ga Sb Sb In In Sb Sb Ga Ga Sb Sb In In Sb Sb Ga Ga Sb Sb In In Sb Sb Ga", "substrate_atoms": 50, "positions_from_the_learned_potential_A": [[4.44, 4.44, 7.5], [2.22, 2.22, 7.28], [2.21, 2.22, 9.49], [-0.0, 2.21, 9.52], [-2.22, 4.44, 9.52], [4.43, 4.43, 11.75], [2.22, 2.22, 11.72], [2.22, 2.22, 13.93], [0.0, 2.22, 13.93], [-2.22, 4.44, 13.93], [0.0, 0.0, 16.15], [2.22, 2.22, 16.15], [2.22, 2.22, 18.37], [0.0, 2.22, 18.37], [-2.22, 4.44, 18.37], [0.0, 0.0, 20.59], [2.22, 2.22, 20.59], [2.22, 2.22, 22.81], [0.0, 2.22, 22.81], [-2.22, 4.44, 22.81], [4.43, 4.44, 24.94], [2.22, 2.52, 25.04], [-2.22, 6.57, 27.19], [-0.0, 2.2, 27.03], [-2.21, 4.44, 26.74], [-0.0, 4.44, 7.5], [-2.22, 2.22, 7.28], [2.21, 6.65, 9.49], [-0.0, 6.65, 9.52], [2.21, 4.44, 9.52], [-0.01, 4.43, 11.75], [-2.22, 2.22, 11.72], [2.22, 6.66, 13.93], [0.0, 6.66, 13.93], [2.22, 4.44, 13.93], [0.0, 4.44, 16.15], [2.22, 6.66, 16.15], [2.22, 6.66, 18.37], [0.0, 6.66, 18.37], [2.22, 4.44, 18.37], [0.0, 4.44, 20.59], [2.22, 6.66, 20.59], [2.22, 6.66, 22.81], [0.0, 6.66, 22.81], [2.22, 4.44, 22.81], [0.02, 4.45, 24.94], [2.21, 6.36, 25.04], [-2.22, 2.31, 27.19], [0.0, 6.67, 27.04], [2.2, 4.44, 27.92], [-2.22, 4.43, 53.2], [0.29, 4.43, 53.16], [4.16, 4.43, 53.16], [-0.01, 2.21, 51.38], [-0.0, 6.65, 51.38], [2.21, 6.65, 49.64], [-2.22, 6.65, 49.64], [-2.22, 4.43, 48.17], [2.21, 4.43, 48.17], [-0.01, 4.43, 46.68], [4.43, 4.43, 46.68], [-0.01, 2.21, 44.97], [-0.01, 6.65, 44.97], [2.21, 6.65, 43.26], [2.21, 2.21, 43.26], [-2.22, 4.43, 41.77], [2.21, 4.43, 41.77], [-0.01, 4.43, 40.28], [4.43, 4.43, 40.28], [-0.01, 2.21, 38.57], [-0.01, 6.65, 38.57], [2.21, 6.65, 36.86], [2.21, 2.21, 36.86], [-2.22, 4.43, 35.38], [2.21, 4.43, 35.38], [0.01, 4.43, 33.91], [4.42, 4.44, 33.91], [-0.0, 2.22, 32.18], [-0.01, 6.66, 32.18], [-2.22, 2.53, 30.46], [-2.22, 6.36, 30.46], [2.22, 4.44, 29.89]], "relaxed_positions_A": [[4.44, 4.44, 7.5], [2.22, 2.22, 7.28], [2.21, 2.22, 9.49], [-0.0, 2.21, 9.52], [-2.22, 4.44, 9.52], [4.43, 4.43, 11.75], [2.22, 2.22, 11.72], [2.22, 2.22, 13.93], [0.0, 2.22, 13.93], [-2.22, 4.44, 13.93], [0.0, 0.0, 16.15], [2.22, 2.22, 16.15], [2.22, 2.22, 18.37], [0.0, 2.22, 18.37], [-2.22, 4.44, 18.37], [0.0, 0.0, 20.59], [2.22, 2.22, 20.59], [2.22, 2.22, 22.81], [0.0, 2.22, 22.81], [-2.22, 4.44, 22.81], [4.41, 4.44, 24.95], [2.22, 2.52, 25.02], [-2.22, 6.57, 27.18], [-0.0, 2.22, 26.98], [-2.22, 4.44, 26.7], [-0.0, 4.44, 7.5], [-2.22, 2.22, 7.28], [2.21, 6.65, 9.49], [-0.0, 6.65, 9.52], [2.21, 4.44, 9.52], [-0.01, 4.43, 11.75], [-2.22, 2.22, 11.72], [2.22, 6.66, 13.93], [0.0, 6.66, 13.93], [2.22, 4.44, 13.93], [0.0, 4.44, 16.15], [2.22, 6.66, 16.15], [2.22, 6.66, 18.37], [0.0, 6.66, 18.37], [2.22, 4.44, 18.37], [0.0, 4.44, 20.59], [2.22, 6.66, 20.59], [2.22, 6.66, 22.81], [0.0, 6.66, 22.81], [2.22, 4.44, 22.81], [0.03, 4.44, 24.95], [2.22, 6.36, 25.02], [-2.22, 2.3, 27.18], [-0.0, 6.66, 26.98], [2.21, 4.44, 27.88], [-2.21, 4.43, 53.21], [0.29, 4.44, 53.18], [4.16, 4.44, 53.18], [-0.0, 2.22, 51.39], [-0.0, 6.66, 51.39], [2.22, 6.66, 49.66], [-2.22, 6.65, 49.66], [-2.22, 4.44, 48.19], [2.22, 4.44, 48.19], [-0.0, 4.44, 46.7], [4.44, 4.44, 46.7], [-0.0, 2.22, 44.99], [-0.0, 6.66, 44.99], [2.22, 6.66, 43.28], [2.22, 2.22, 43.28], [-2.22, 4.44, 41.79], [2.22, 4.44, 41.79], [-0.0, 4.44, 40.3], [4.44, 4.44, 40.3], [-0.0, 2.22, 38.59], [-0.0, 6.66, 38.59], [2.22, 6.66, 36.88], [2.22, 2.22, 36.88], [-2.22, 4.44, 35.39], [2.22, 4.44, 35.39], [0.01, 4.44, 33.91], [4.43, 4.44, 33.91], [-0.0, 2.22, 32.21], [-0.0, 6.66, 32.21], [-2.22, 2.51, 30.46], [-2.22, 6.37, 30.46], [2.21, 4.44, 29.88]], "largest_force_eV_per_A": 0.048}, "notes_on_the_results": {"warnings": ["InGaSb₂'s bare levels, and so the dipole, are those of its partly filled plane, and may be far from a real surface's. So may the line-up, where the crystals hardly bond.", "r²SCAN inverts InGaSb₂'s bands, at least with spin–orbit coupling, so its shifts are those of its p and s levels at Γ, which were told apart once beforehand. Its edges are less sure for that.", "Alone, the slab of InGaSb₂ has rearranged, moving an atom of Ga by 1.4 Å, much as in the joined cell. Its bare levels are that slab's, and the work is measured against it."]}, "run_times": ["structure search with the learned potential PET-MAD and D3 (82 atoms): 141 s on 16 vCPUs (Intel Xeon).", "r²SCAN+rVV10 potentials and edges of a bulk crystal in our DFT code, 2 runs (4 to 5 atoms): 3 to 4 s each on 16 vCPUs (AMD EPYC).", "HSE06 band edges of a bulk crystal in our DFT code, 2 runs (4 to 5 atoms): 6 to 7 s each on 16 vCPUs (AMD EPYC, Intel Xeon).", "r²SCAN+rVV10 relaxation of a slab in our DFT code, 7 runs (32 to 82 atoms): 61 to 802 s each on 16 vCPUs (AMD EPYC, Intel Xeon).", "r²SCAN+rVV10 single point of a slab in our DFT code, 7 runs (32 to 82 atoms): 17 to 118 s each on 16 vCPUs (AMD EPYC, Intel Xeon)."]}